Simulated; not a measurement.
{"film": "amorphous InGaZnO₄ of low density (4.75 g/cm³)", "defect": "one F in place of an O", "series": "F atoms in place of O in amorphous InGaZnO₄ of low density (4.75 g/cm³), from site to site", "method": "Plane-wave PAW DFT in our DFT code, at the one k-point (¼, ¼, ¼) and at the film's own fixed lattice. r²SCAN found the structures, with the middle of a smooth cutoff at 330 eV in the searches and then at 540 eV. HSE06, DD-PBE0 and HISS are single points at those structures, at 510 eV. DD-PBE0 has 1/ε∞ = 0.337 of exact exchange, by the film's calculated ε∞, and HISS is a double range-separated hybrid. An even number of electrons was relaxed without spin, and then tested for a lower magnetic state in r²SCAN, but not in the hybrids. \"HSE06, relaxed\" is no single point, but has each structure converged again in HSE06. At each charge DFT relaxed starting structures about the site. Where a first round of those gave a form of the wanted sort, with an even number of electrons, a learned potential proposed more. The lowest form of that sort was taken, which needn't be the lowest in the cell. Where hops were searched, it then settled, step by step, into any lower minimum that it reaches with its charge kept, either over less than 0.2 eV or, if that minimum is no hop away, by a way no higher than its lowest hop. The film wasn't annealed about it. At +1 it's the ion F⁻ at the chosen O's site, or within 2.5 Å of it. At −1, r²SCAN searched for a form that traps two further electrons on metals, of which one lies within 4.2 Å of that site or of the ion. Where there is none, or the level (+1/−1) lies over the conduction edge, it's a shallow donor as far as this search shows, and any such trap is at most metastable. Its starts had the ion at or beside its site, so that form and level are for an ion that has had no time to diffuse away. Parting into a neutral vacancy and a distant ion is often lower, and is estimated apart, where both were calculated. That adds the vacancy's formation energy to that of the added ion that is its cell's lowest in r²SCAN, with no interaction or barrier. Charge 0 wasn't searched, since all three traps of one electron that we tested gave it to the band in a larger cell. A hop moves the defect by over 1.5 Å, or changes which anions are bonded to each other. It keeps its charge all the way, and in r²SCAN has a barrier back of at least 0.15 eV. Ways on which the charge leaves for a band weren't aimed at, and don't count. A move of under 2.5 Å counts only if the ion both loses a metal and gains one. Changing places with an O was hardly searched. A hop may only cross the void that it's in, and leaving that can take several times as much, so the lowest doesn't show how mobile it is. Its hops were aimed at places between the film's atoms. Most leave its own site vacant, though an O may move in. Those by way of a second vacancy, which may be far lower, weren't searched. A hop's barrier is r²SCAN's highest saddle over the start, with no zero-point energy or correction for images. Where it has several, those within 0.1 eV of that one were tested too, and some lower ones, as where its prefactor is large. Its rate adds the waiting time over any of them that lengthens the wait by a quarter or more in some method. An untested one may still be the slowest. A rate is along that one way, and counts no time in any minimum but the start. A hop's end may fall further. A single hop may be undone, so these aren't the activation energies of diffusion. Climbing-image nudged elastic bands (NEBs) ran towards the likeliest neighbouring minima. A saddle was sought at each hump, and any that converged was relaxed down both sides, until saddles, or NEBs with no hump, joined the two ends, or a few rounds had run. The lowest hops found are given, with each sort of end in turn. Rates are from harmonic transition-state theory with quantum modes and no thermal expansion, times Skodje and Truhlar's tunnelling factor for a parabolic barrier. A prefactor is one saddle's rate divided by exp(−barrier/kT), so it includes the zero-point energy, which the barrier leaves out. Every method's rate has r²SCAN's prefactor, in which any other mode within 15 cm⁻¹ of zero counts as 15. The modes are the whole cell's, at the lower cutoff. Structures and charges are r²SCAN's. A way that was still unjoined after a few rounds of NEBs was dropped, unless those put it under every joined hop, in which case more were run. In, Ga and Zn count as bonded to O, F or N within 2.65, 2.35 and 2.5 Å, and to Cl within 0.35 more. Two anions are bonded within 2.1 Å, or 2.3 with Cl. A metal's count of O leaves out an added O₂. Its bond to O is broken or made if it passes that length by 0.15 Å on both sides.", "film's_making": "The film is modelled by 8 cubic, periodic and stoichiometric cells of 168 atoms, with no surface and no hydrogen of their own. A learned potential cooled each from a melt, at 10 K/ps from 1,900 to 700 K, in a swollen box that it then released, which left it less dense, with wider voids. r²SCAN relaxed the cells to zero pressure, though a cube keeps a shear stress of about 1 GPa, and aged them: it put a vacancy (neutral, and +2) or a proton at each O, or a hydride beside each metal atom, relaxed, undid that and relaxed again, and kept any form that was over 0.04 eV lower with no O–O or metal–metal bond. A wider search can still find lower ones. A sputtered or ALD film isn't made so, and its structure may differ.", "known_errors": "At 14 sites of seven such defects in two compositions, r²SCAN's search was repeated with about twice the starts and paths. Two, of F and Cl in an O's place, found lower starts and hadn't ended. Of the others' 14 lowest barriers, eight stayed within 0.05 eV, and six fell, by 3 to 23%, so a lower hop is often missed. Converged again in cells four times as large, in r²SCAN at the lower cutoff, 13 barriers moved by 0.06 eV (root mean square; 4% of their mean), and one of them by about 20%. Another, which moves 26 atoms, didn't converge there. At the same structures, 94 r²SCAN barriers, none of them O₂'s, differed in VASP by 0.05 eV (root mean square; 4% of their mean), and the oxide ion's by 9%. Against the RPA at the same structures, 131 barriers of F, Cl, N₂ and the oxide ion differed by 8% in r²SCAN, 4% in HSE06, 5% in DD-PBE0 and 14% in HISS (root mean squares, over their mean of 1.3 eV). These defects' prefactors weren't tested, and nor was the harmonic approximation.", "lab_check": "We know of no measured barrier or rate that is surely this defect's, so these values are unchecked.", "cell": {"atoms": "In24 Ga24 Zn24 O96", "side_Å": 13.91, "film's_density_g/cm³": 4.75}, "site": "cell 2, site 135 (GaZn2), an O that was chosen at random, apart from its cell's others", "charges": [{"charge": "+1", "start": {"it_is": "a fluoride ion", "its_anions": [{"atom": "F", "its_metals_(and_how_many_O_each_has)": "Ga at 1.86 Å (3 O), Zn at 2.08 Å (3 O)", "Bader_charge_e": -0.78}]}, "search": "18 relaxations at neighbouring places, 7 NEBs and 8 saddles, some of which may be the same", "hops": [{"hop": "F moves to another place", "its_move_Å": 2.08, "its_metals": {"kept": "Zn", "lost": "Ga", "gained": "Ga"}, "from_its_site_at_the_start_and_the_end_Å": [0.3, 1.9], "an_O_ends_within_1_Å_of_where_it_was": false, "saddles_on_the_way": 2, "film's_change": {"furthest_move": "F by 2.08 Å", "move_over_0.5_Å": "1 F, 2 O and 2 Zn", "bonds_broken": "2 Zn–O", "bonds_made": "1 Ga–O and 1 Zn–O"}, "saddle": {"its_unstable_mode_moves_most": "F", "its_anions": [{"atom": "F", "its_metals_(and_how_many_O_each_has)": "Zn at 1.95 Å (3 O), Zn at 2.09 Å (3 O)", "Bader_charge_e": -0.79}], "atoms_within_3.5_Å_of_the_moving_F_xyz": "F 0.00 0.00 0.00; Zn -1.90 0.27 0.36; Zn 1.42 1.50 -0.27; O 2.15 0.56 1.37; O -1.92 1.44 -1.11; Ga 0.99 0.61 2.83; Ga -1.16 1.01 -2.74; O -2.30 0.06 2.22; O 2.78 0.75 -1.46; O 0.53 3.10 -1.01; O 0.19 -0.94 3.35; O -1.47 -2.74 1.57", "imaginary_wavenumber_cm⁻¹": 25}, "end": {"it_is": "a fluoride ion", "its_anions": [{"atom": "F", "its_metals_(and_how_many_O_each_has)": "Zn at 1.96 Å (3 O), Ga at 2.00 Å (4 O)", "Bader_charge_e": -0.79}]}, "end_over_the_start_eV": {"r²SCAN": 1.37, "HSE06": 1.45, "DD-PBE0": 1.47, "HISS": 1.54, "HSE06, relaxed": 1.44}, "barrier_eV": {"r²SCAN": 1.57, "HSE06": 1.57, "DD-PBE0": 1.58, "HISS": 1.62}, "barrier's_range_across_methods": {"eV": 0.05, "percent_of_their_mean": 3}, "zero-point_change_eV": 0.02, "rates": {"100 °C": {"prefactor_THz": 2.7, "log10_of_the_rate_per_second": {"r²SCAN": -8.8, "HSE06": -8.8, "DD-PBE0": -8.9, "HISS": -9.4}, "range_in_decades": 0.7}, "250 °C": {"prefactor_THz": 3.0, "log10_of_the_rate_per_second": {"r²SCAN": -2.6, "HSE06": -2.7, "DD-PBE0": -2.7, "HISS": -3.1}, "range_in_decades": 0.5}, "400 °C": {"prefactor_THz": 3.1, "log10_of_the_rate_per_second": {"r²SCAN": 0.7, "HSE06": 0.7, "DD-PBE0": 0.7, "HISS": 0.4}, "range_in_decades": 0.4}}, "notes": ["At the saddle, a run in relaxed HSE06 failed."]}], "barriers_of_the_other_hops_that_were_found,_in_r²SCAN_at_the_lower_cutoff_eV": [1.6, 2.96]}], "note_on_the_runs": "A run of rough relaxations has up to four, with the time of all and the steps of the longest.", "run_times": ["rough r²SCAN relaxations of a search, in our DFT code, 5 runs (168 atoms): 1,473 to 1,942 s each on 4 vCPUs (Intel Xeon).", "rough r²SCAN bands, with their saddles and descents, in our DFT code, 7 runs (168 atoms): 970 to 5,215 s each on 4 vCPUs (AMD EPYC, Intel Xeon).", "r²SCAN saddle search and single point, in our DFT code (168 atoms): 495 s on 8 vCPUs (AMD EPYC).", "single points in HSE06, DD-PBE0, HISS, with the search for lower states, in our DFT code, 2 runs (168 atoms): 52 to 61 s each on one H100.", "r²SCAN relaxation and single point, in our DFT code (168 atoms): 432 s on 8 vCPUs (Intel Xeon).", "HSE06 relaxation and single point, in our DFT code (168 atoms): 26 s on one H100.", "the whole cell's rough r²SCAN force constants, by finite differences, in our DFT code, 2 runs (168 atoms): 264 to 308 s each on one H100."]}